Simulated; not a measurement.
{"formula": "ZrPt5Sb", "space_group": "P4/mmm", "property": "orbital make-up of the electronic states", "method": {"name": "r²SCAN, with Löwdin's projections of the states", "program": "our DFT code", "known_error": "In our tests on 61 crystals, our DFT code and VASP agreed within 0.05 eV on a centre and 1 point on a share nine times in ten, but another choice of orbitals often changes a share by 10 to 60% of itself, and typically moves a centre by 0.1 eV, or by 0.3 for an early metal's d and 0.7 for a metal's p."}, "notes": ["Our DFT code projects the states on free atoms' orbitals, made orthogonal by Löwdin's method, and our own script averages over energy, so counts and shares are approximate.", "A shell's centre is the mean energy of the middle 80% of its filled states, over all its element's atoms, and its marks are the means around their 10% and 90% points. Its count includes its share of the bonds, so a formally empty shell has one too.", "Energies are from the Fermi level, and states are counted down to −12 eV, or −17 for Zr 4d, Sb 5s and Sb 5p. A shell may have gaps between its marks, so its centre is a mean and needn't be a level. Weight in a distant band can pull a mark far out, and the centre too.", "Densities of states are of both spins, and are converged to about 5%, except beside narrow peaks and in dips. Those at the Fermi level are averaged over about 0.1 eV, so beside a steep edge they take in its tail.", "The rest of the states lies in shells that aren't named, such as most elements' outer s, or in no orbital, as between the atoms. Most metals' empty p shells aren't projected on, so their neighbours' counts and shares take in part of that weight.", "These states are calculated without spin–orbit coupling, which would split Pt 5d and Sb 5p."], "structure": {"cell": {"a": 4.02, "c": 7.676}, "sites": [["Zr", "1a", 0, 0, 0], ["Pt", "1c", 0.5, 0.5, 0], ["Pt", "4i", 0, 0.5, 0.2603], ["Sb", "1d", 0.5, 0.5, 0.5]], "relaxed_in": "r²SCAN", "starting_structure": "a guess, made by putting other elements into another crystal's structure, and relaxing or resizing it with learned potentials"}, "values": {"filled_shells": {"Zr 4d": {"electrons_per_atom": 2.9, "centre_eV": -4.19, "lower_mark_eV": -6.5, "upper_mark_eV": -1.5}, "Pt 5d": {"electrons_per_atom": 9.0, "centre_eV": -3.89, "lower_mark_eV": -6.1, "upper_mark_eV": -1.8}, "Sb 5s": {"electrons_per_atom": 1.6, "centre_eV": -10.68, "lower_mark_eV": -12.1, "upper_mark_eV": -3.4}, "Sb 5p": {"electrons_per_atom": 3.3, "centre_eV": -4.99, "lower_mark_eV": -7.5, "upper_mark_eV": -1.6}}, "states_at_the_fermi_level_per_eV_per_atom": 0.45, "mean_states_per_eV_per_atom_in_ranges_from_the_fermi_level": {"−1.5 to 0 eV": 0.39, "−0.3 to 0 eV": 0.44, "0 to 0.3 eV": 0.45, "0 to 1.5 eV": 0.55}, "shares_at_the_fermi_level_percent": {"Pt 5d": 46, "Zr 4d": 13, "Sb 5p": 8, "Sb 5s": 4, "the rest": 30}, "states_at_the_fermi_level_per_eV_per_atom_of_its_element": {"Zr 4d": 0.39, "Pt 5d": 0.29, "Sb 5s": 0.12, "Sb 5p": 0.24}}, "ground_state": {"method": "r²SCAN", "program": "our DFT code", "energy_above_hull_meV_per_atom": 12, "magnetic_order": "none"}, "notes_on_the_results": {"notes": ["Within 1.5 eV of the Fermi level the density of states, per eV and atom and averaged over about 0.1 eV, is highest (0.69) at the lower end of that range. Within 1.5 eV of the Fermi level it is lowest (0.15) at −0.45 eV."]}, "run_times": {"this_property": ["Our DFT code, r²SCAN single point with density of states (7 atoms, 405 k-points, 2,304-point k-mesh for the density of states): 40 s on 4 vCPUs (AMD EPYC)."]}}